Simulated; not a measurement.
{"formula": "BaCd2Si3O9", "space_group": "P-1", "property": "Bader charges", "method": {"name": "r²SCAN, with Bader's analysis of the density", "program": "our DFT code", "known_error": "In our tests on over 100 crystals, our DFT code's and VASP's mean charges of an element differed by 0.01 e in the median, and by about 0.3 e at most, in perchlorates, where our DFT code's match a calculation with all the electrons."}, "notes": ["Sites are numbered by element in the order of the structure's list, and are given only where an element's atoms differ by 0.05 e or more.", "A Bader charge is not an oxidation state: in a salt it's usually smaller, and in an alloy it also counts how the atoms share the space.", "Our own script averages the atoms' charges, and gives any maximum of the density on a bond between two like atoms of a non-metal or metalloid to those atoms.", "The remaining notes are on the crystal's structure and ground state.", "The gap in r²SCAN is typically 20 to 30% too narrow, by our tests."], "values": {"mean_charges_e": {"Ba": 1.66, "Cd": 1.4, "Si": 3.3, "O": -1.6}, "charges_of_unlike_sites_e": {"O1": -1.56, "O2": -1.7, "O3": -1.54, "O4": -1.59, "O5": -1.55, "O6": -1.52, "O7": -1.69, "O8": -1.54, "O9": -1.7}, "mean_basin_volumes_Å3": {"Ba": 23.8, "Cd": 14.6, "Si": 2.8, "O": 14.9}}, "structure": {"cell": {"a": 6.581, "b": 6.825, "c": 9.447, "alpha": 88.63, "beta": 70.85, "gamma": 77.68}, "sites": [["Ba", "2i", 0.1709, 0.454, 0.1558], ["Cd", "2i", 0.2156, 0.9378, 0.8257], ["Cd", "2i", 0.2941, 0.204, 0.4808], ["Si", "2i", 0.2184, 0.7428, 0.4781], ["Si", "2i", 0.3015, 0.9434, 0.187], ["Si", "2i", 0.3792, 0.4033, 0.7722], ["O", "2i", 0.0091, 0.6685, 0.5823], ["O", "2i", 0.1434, 0.8729, 0.3464], ["O", "2i", 0.1551, 0.0164, 0.0819], ["O", "2i", 0.2266, 0.6, 0.8705], ["O", "2i", 0.2353, 0.2691, 0.7255], ["O", "2i", 0.3316, 0.871, 0.5601], ["O", "2i", 0.4134, 0.5509, 0.3732], ["O", "2i", 0.4186, 0.1117, 0.2231], ["O", "2i", 0.4881, 0.7294, 0.1197]], "relaxed_in": "r²SCAN", "starting_structure": "a guess, made by putting other elements into another crystal's structure, and relaxing or resizing it with learned potentials"}, "ground_state": {"method": "r²SCAN", "program": "our DFT code", "energy_above_hull_meV_per_atom": 0, "magnetic_order": "none"}, "run_times": {"this_property": ["Our DFT code, r²SCAN single point with Bader charges (30 atoms, 120 k-points): 15 s on 16 vCPUs (AMD EPYC)."]}}